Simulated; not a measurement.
{"formula": "CuAlGeS4", "space_group": "I-4", "property": "infrared spectrum", "method": {"name": "r²SCAN, from the harmonic vibrations at Γ and the Born charges", "program": "dft", "known_error": "In our tests of r²SCAN on 200 measured infrared and Raman lines of 41 crystals, half of the frequencies were within 1.6% and nine in ten within 7%, soft ones worst, but no intensity was compared with a measurement."}, "notes": ["By symmetry, the optical modes are 3A, seen in Raman spectra alone; and 5B + 5E, seen in both Raman and infrared spectra.", "Only a few kinds of bond are examined in naming a mode's motion, so it may also stretch others.", "The lines are at their harmonic, transverse frequencies. Stability away from Γ wasn't calculated. Intensities are areas, averaged over directions and for a mole of the formula as it's written. A relative one has the largest as 100, and is null where symmetry forbids the line. Brackets give the direction of the field that is absorbed. Only the main shares of the kinetic energy are given.", "The remaining notes are on the crystal's structure and ground state.", "r²SCAN puts Cu's and Ag's filled d levels too high, so such a compound's gap is typically 0.6 to 1.1 eV too narrow, and can close."], "caution": "Some of these results are doubtful; see the notes after them.", "values": {"infrared_active_lines": 10, "strongest_line_cm-1": 368, "its_intensity_km_per_mol": 639, "total_intensity_km_per_mol": 2238, "highest_polar_longitudinal_frequency_cm-1": 468, "lines": [{"frequency_cm-1": 103, "symmetry": "E (⊥ c)", "relative_intensity": 0, "raman_active": true, "kinetic_energy": "Cu 54%, S 35%"}, {"frequency_cm-1": 106, "symmetry": "B (∥ c)", "relative_intensity": 1, "raman_active": true, "kinetic_energy": "Cu 63%, Ge 25%"}, {"frequency_cm-1": 164, "symmetry": "E (⊥ c)", "relative_intensity": 4, "raman_active": true, "kinetic_energy": "Ge 40%, S 40%"}, {"frequency_cm-1": 214, "symmetry": "B (∥ c)", "relative_intensity": 19, "raman_active": true, "kinetic_energy": "S 74%, Al 21%"}, {"frequency_cm-1": 230, "symmetry": "A", "relative_intensity": null, "raman_active": true, "kinetic_energy": "S 100%"}, {"frequency_cm-1": 235, "symmetry": "E (⊥ c)", "relative_intensity": 9, "raman_active": true, "kinetic_energy": "S 72%, Cu 18%"}, {"frequency_cm-1": 246, "symmetry": "B (∥ c)", "relative_intensity": 5, "raman_active": true, "kinetic_energy": "S 55%, Ge 22%"}, {"frequency_cm-1": 315, "symmetry": "A", "relative_intensity": null, "raman_active": true, "kinetic_energy": "S 100%"}, {"frequency_cm-1": 368, "symmetry": "E (⊥ c)", "relative_intensity": 100, "raman_active": true, "kinetic_energy": "S 69%, Ge 30%", "motion": "stretches Ge–S"}, {"frequency_cm-1": 371, "symmetry": "A", "relative_intensity": null, "raman_active": true, "kinetic_energy": "S 100%"}, {"frequency_cm-1": 384, "symmetry": "B (∥ c)", "relative_intensity": 21, "raman_active": true, "kinetic_energy": "S 71%, Ge 28%", "motion": "stretches Ge–S"}, {"frequency_cm-1": 413, "symmetry": "B (∥ c)", "relative_intensity": 92, "raman_active": true, "kinetic_energy": "Al 54%, S 46%", "motion": "stretches Al–S"}, {"frequency_cm-1": 444, "symmetry": "E (⊥ c)", "relative_intensity": 100, "raman_active": true, "kinetic_energy": "Al 59%, S 40%", "motion": "stretches Al–S"}]}, "structure": {"cell": {"a": 5.255, "c": 10.185}, "sites": [["Cu", "2a", 0, 0, 0], ["Al", "2c", 0, 0.5, 0.25], ["Ge", "2b", 0, 0, 0.5], ["S", "8g", 0.2391, 0.2496, 0.6287]], "relaxed_in": "r²SCAN", "starting_structure": "a guess, made by putting other elements into another crystal's structure, and relaxing or resizing it with learned potentials"}, "ground_state": {"method": "r²SCAN", "program": "dft", "energy_above_hull_meV_per_atom": 3, "magnetic_order": "none"}, "notes_on_the_results": {"notes": ["The second strongest line, at 444 cm⁻¹, is 100% as strong as the strongest, so a small error could make them change places.", "The Born charges, as means over directions and each element's atoms, are 0.54 for Cu, 2.70 for Al, 2.95 for Ge and −1.55 for S. A line's dipole needn't follow from the mean Born charges, since their principal values run from −2.44 to −0.88 for S."]}, "run_times": {"this_property": ["r²SCAN DFPT Γ-point phonons, permittivity and Born charges with their ground state (7 atoms, 5×5×5 k-mesh, 7×7×7 k-mesh for the density and further k-points of its own for the field's response): 27 s on 16 vCPUs (AMD EPYC)."]}}